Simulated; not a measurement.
{"property": "how strain changes a point defect's energies", "host": "monoclinic ZrO2", "formula": "ZrO2", "defect": "Mg on a site of Zr paired with Ti on a site of Zr", "symbol": "Mg_Zr–Ti_Zr", "method": "Plane-wave PAW DFT, in a supercell of 144 sites with one k-point away from Γ, Gaussian smearing of 0.01 eV and no symmetry, at 0 K and without vibrations, dispersion or spin–orbit coupling. Each charge starts from its own lowest site, structure and spin, which a search of many sites, rebonded shapes and random moves had found in r²SCAN and HSE06, without strain and with an older build. HSE06 relaxed the atoms to 0.005 eV/Å without strain, and to 0.01 at each strain of the series. DD-r²SCAN and r²SCAN each moved the atoms again, without strain. Each method has its own lattice and elastic constants, and its cutoff's middle is 510 eV in HSE06, 570 eV in DD-r²SCAN and 570 eV in r²SCAN. DD-r²SCAN is a dielectric-dependent global hybrid on r²SCAN, whose 20.6% of exact exchange is the inverse of r²SCAN's optical permittivity. Each relaxed cell was searched for lower electronic states, with an open shell's net spin held. A strained one starts from the unstrained structure and magnetic order, so another form may come lower under strain. Dipoles come from the stress less the perfect supercell's, averaged over the defect's own symmetry. Charged formation energies have Kumagai and Oba's correction, with r²SCAN's static permittivity and its slope in the strain. Their dipoles take the band edge's own slope, in place of the program's estimated offset.", "known_error": "Against measurements, and as a share of their mean size, HSE06 missed the volumes of 12 dopants in Si, Ge, GaAs and diamond by 20% on average, the pressure shifts of 16 levels in Si, Ge, GaAs and InP by 19%, and the traceless dipoles of 6 defects in Si and diamond by 26%, with every clear sign right. Most of those levels' shifts are largely the band's own. No other host was checked, and so no oxide or nitride.", "definitions": "Strain and stress are positive in tension. The conventional cell's a lies along x and its b in the plane of x and y, and tensors are listed as xx, yy, zz, yz, xz and xy. The elastic dipole is minus the formation energy's slope in the strain, with the atoms' chemical potentials fixed. The relaxation volume is that energy's slope in the pressure, where 1 Å³ is 6.24 meV/GPa. It's the crystal's change of volume at a fixed number of sites. An atom's listed neighbours are only its nearest, and may leave out bonds that are over about a tenth longer. A charged defect's values depend on where its electrons go, and have the Fermi level tied to the valence band's top unless they name the conduction band. Where a strain splits either edge, dipoles and slopes take its mean, while the series takes the highest valence state and the lowest conduction one. Under biaxial strain the crystal is a film on the named plane with a free face, and under uniaxial stress a bar along the named direction with free sides, both by linear elasticity. The values hold only for the printed form and its copies under the host's symmetry. Any form on an unlike site or along an unlike bond wasn't strained, though it can lie close in energy and have slopes of the other sign.", "notes": ["At the charge -3: In the search this pair lay above its separated parts at every Fermi level, so it isn't bound, and would last only while they can't move.", "By the search it can also take the charge +1 and +2, at which it wasn't strained.", "All the methods share a supercell and k-point that needn't have the host's symmetry. Where an unpaired electron has nearly equal orbitals to choose from, that can pick one or turn the dipole."], "host_crystal": {"space_group": "P2_1/c", "a_b_c_Å": {"HSE06": [5.15, 5.197, 5.323], "DD-r²SCAN": [5.135, 5.199, 5.305], "r²SCAN": [5.153, 5.225, 5.33]}, "β_in_HSE06_degrees": 99.6, "volume_per_atom_Å3": {"HSE06": 11.71, "DD-r²SCAN": 11.65, "r²SCAN": 11.8}, "bulk_modulus_GPa": {"HSE06": 203, "DD-r²SCAN": 185, "r²SCAN": 176}, "elastic_constants_in_HSE06_GPa": {"C11": 344, "C12": 177, "C13": 107, "C15": 45, "C22": 393, "C23": 170, "C25": -6, "C33": 293, "C35": 1, "C44": 87, "C46": -10, "C55": 92, "C66": 130}, "band_gap_eV": {"HSE06": 5.3, "DD-r²SCAN": 6.02, "r²SCAN": 4.15}, "gap_under_pressure_meV_per_GPa": {"HSE06": -3.6, "DD-r²SCAN": 1.9, "r²SCAN": 0.8}, "dipole_to_add_per_unit_charge_for_the_conduction_band_in_HSE06_eV": [0.1, 3.7, -3.5, 0.0, -2.1, 0.0]}, "states": [{"charge": 0, "net_spin_μB": 0, "structure_in_HSE06": {"point_group_within_0.1_Å": "1", "in_words": "One Ti has 3 O at 1.78 to 1.97 Å, 2 O at 2.13 to 2.14 Å and 1 O at 2.36 Å, and lies 0.16 Å from a site of Zr, which in the perfect crystal has 7 neighbours at a mean 2.15 Å. One Mg has 7 O at 2.02 to 2.38 Å, and lies 0.26 Å from a site of Zr, which in the perfect crystal has 7 neighbours at a mean 2.15 Å. The host's other largest moves are O by 0.83 Å and O by 0.58 Å.", "nearest_atoms_Å": ["Ti -1.42 1.17 0.24", "Mg 1.41 -1.17 -0.25", "O -0.47 -0.11 -0.56", "O 0.07 2.30 0.50", "O -0.81 0.54 2.01", "O 2.05 0.11 1.19", "O 0.18 -2.79 -0.32", "O 2.48 0.15 -1.48", "O -2.22 2.56 -1.15", "O -3.07 0.11 1.10", "O 0.30 -2.38 -1.72", "O 2.90 -2.54 -1.29", "O -2.69 2.75 1.44", "O 2.39 -2.52 1.45"]}, "Bader_charges_and_volumes_in_HSE06": "Ti +2.40 e and 7.3 Å³; Mg +1.77 e and 4.9 Å³; the perfect host's O -1.36 e and 12.7 Å³; the perfect host's Zr +2.73 e and 9.8 Å³", "elastic_dipole_eV": {"HSE06": [-3.5, -13.0, -6.9, 2.1, 4.2, -0.2], "DD-r²SCAN": [-3.1, -14.8, -5.4, 2.1, 3.5, -0.1], "r²SCAN": [-2.9, -13.5, -5.3, 1.9, 3.1, -0.5]}, "relaxation_volume_Å3": {"HSE06": -5.6, "DD-r²SCAN": -4.8, "r²SCAN": -4.9}, "slopes_of_the_formation_energy": {"meV_per_%_of_biaxial_strain": {"(0 0 1)": {"HSE06": 118, "DD-r²SCAN": 137, "r²SCAN": 122}}, "meV_per_%_of_strain_under_uniaxial_stress": {"[1 0 0]": {"HSE06": -4, "DD-r²SCAN": -16, "r²SCAN": -14}}}}, {"charge": -2, "net_spin_μB": 0, "structure_in_HSE06": {"point_group_within_0.1_Å": "1", "in_words": "One Mg has 6 O at 2.08 to 2.27 Å, and lies on a site of Zr, which in the perfect crystal has 7 neighbours at a mean 2.15 Å. One Ti has 1 O at 1.77 Å, 4 O at 1.93 to 2.12 Å and 2 O at 2.40 to 2.41 Å, and lies on a site of Zr, which in the perfect crystal has 7 neighbours at a mean 2.15 Å.", "nearest_atoms_Å": ["Mg 1.36 -1.23 -0.25", "Ti -1.36 1.23 0.25", "O -0.39 -0.05 -0.48", "O 0.16 2.38 0.53", "O -0.74 0.65 2.07", "O 0.24 -2.78 0.57", "O 0.63 -1.97 -2.08", "O -2.98 0.23 1.15", "O -2.11 2.67 -1.11", "O 2.11 0.17 1.24", "O 2.57 0.28 -1.43", "O 3.04 -2.43 -1.20", "O -2.61 2.88 1.48", "O -2.67 0.18 -1.47"]}, "Bader_charges_and_volumes_in_HSE06": "Mg +1.77 e and 5.0 Å³; Ti +2.39 e and 7.3 Å³", "elastic_dipole_eV": {"HSE06": [-0.7, -10.6, -7.9, 1.1, -0.1, 0.7], "DD-r²SCAN": [0.2, -12.5, -5.1, 1.0, -0.7, 0.7], "r²SCAN": [0.0, -11.8, -5.3, 0.9, -0.7, 0.4]}, "relaxation_volume_Å3": {"HSE06": -4.2, "DD-r²SCAN": -2.3, "r²SCAN": -2.7}, "relaxation_volume_with_the_Fermi_level_at_the_conduction_band_Å3": {"HSE06": -3.1, "DD-r²SCAN": -2.9, "r²SCAN": -2.9}, "slopes_of_the_formation_energy": {"meV_per_%_of_biaxial_strain": {"(0 0 1)": {"HSE06": 37, "DD-r²SCAN": 69, "r²SCAN": 62}}, "meV_per_%_of_strain_under_uniaxial_stress": {"[1 0 0]": {"HSE06": -46, "DD-r²SCAN": -62, "r²SCAN": -56}}}}, {"charge": -3, "net_spin_μB": 1, "structure_in_HSE06": {"point_group_within_0.04_Å": "1", "in_words": "One Ti has 7 O at 2.04 to 2.33 Å, and lies on a site of Zr, which in the perfect crystal has 7 neighbours at a mean 2.15 Å. One Mg has 6 O at 2.02 to 2.29 Å, and lies on a site of Zr, which in the perfect crystal has 7 neighbours at a mean 2.15 Å. The largest moments, in μB, are 0.87 on Ti.", "nearest_atoms_Å": ["Mg 0.25 1.48 -1.29", "Ti -0.25 -1.48 1.29", "O 1.96 0.43 -1.06", "O 0.94 -2.94 0.50", "O 1.46 -0.38 1.57", "O 0.47 -2.14 3.12", "O -0.95 -0.08 -0.13", "O 1.36 3.06 -2.12", "O 0.97 2.25 0.57", "O -1.85 -2.60 2.25", "O -0.49 0.08 -2.81", "O -1.42 2.67 -0.37", "O -1.36 0.09 2.49", "O -1.42 -2.57 -0.41"]}, "Bader_charges_and_volumes_in_HSE06": "Ti +2.10 e and 8.3 Å³; Mg +1.77 e and 4.9 Å³", "elastic_dipole_eV": {"HSE06": [7.0, -5.5, -7.5, -0.1, -0.8, 0.5], "DD-r²SCAN": [8.6, -7.1, -3.1, -0.1, -1.5, 0.4], "r²SCAN": [7.5, -7.4, -3.7, 0.0, -1.5, 0.3]}, "relaxation_volume_Å3": {"HSE06": -1.0, "DD-r²SCAN": 2.0, "r²SCAN": 1.3}, "relaxation_volume_with_the_Fermi_level_at_the_conduction_band_Å3": {"HSE06": 0.7, "DD-r²SCAN": 1.1, "r²SCAN": 1.0}, "slopes_of_the_formation_energy": {"meV_per_%_of_biaxial_strain": {"(0 0 1)": {"HSE06": -89, "DD-r²SCAN": -53, "r²SCAN": -43}}, "meV_per_%_of_strain_under_uniaxial_stress": {"[1 0 0]": {"HSE06": -106, "DD-r²SCAN": -127, "r²SCAN": -117}}}}], "levels": [{"transition": "(0/-2)", "above_the_valence_band_eV": {"HSE06": 1.38, "DD-r²SCAN": 1.67, "r²SCAN": 0.55}, "growth_of_its_distance_from_the_valence_band_meV_per_GPa": {"HSE06": 4, "DD-r²SCAN": 8, "r²SCAN": 7}, "growth_of_its_distance_from_the_conduction_band_meV_per_GPa": {"HSE06": -8, "DD-r²SCAN": -6, "r²SCAN": -6}}, {"transition": "(-2/-3)", "notes": ["These charges' lowest forms are different centres, on unlike sites, along unlike axes or with their parts exchanged. So this level and its shifts hold only if the defect can move from one to the other."], "above_the_valence_band_eV": {"HSE06": 4.3, "DD-r²SCAN": 4.62, "r²SCAN": 3.85}, "growth_of_its_distance_from_the_valence_band_meV_per_GPa": {"HSE06": 20, "DD-r²SCAN": 27, "r²SCAN": 25}, "growth_of_its_distance_from_the_conduction_band_meV_per_GPa": {"HSE06": -24, "DD-r²SCAN": -25, "r²SCAN": -24}}], "agreement_of_the_methods": "Each of the defect's volumes and slopes has 3 methods. Of the 15 that aren't close to zero, they differ on the sign of 1 (the volume of the charge -3), and their range is a median 27% of the largest size. They agree on the order of the charges' volumes.", "series_in_HSE06": {"hydrostatic_pressure": {"volume_change_%": [-1.5, 0.0, 1.5], "pressure_GPa": [2.91, 0.0, -3.05], "band_gap_eV": [5.294, 5.296, 5.311], "charge_0": {"change_in_formation_energy_meV": [-98, 0, 105], "mean_distance_from_Ti_to_its_3_nearest_O_Å": [1.886, 1.882, 1.881], "mean_distance_from_Mg_to_its_5_nearest_O_Å": [2.099, 2.111, 2.124]}, "charge_-2": {"change_in_formation_energy_meV": [-63, 0, 85], "mean_distance_from_Mg_to_its_6_nearest_O_Å": [2.156, 2.171, 2.188], "mean_distance_from_Ti_to_its_2_nearest_O_Å": [1.847, 1.846, 1.844]}, "charge_-3": {"change_in_formation_energy_meV": [12, 0, 32], "mean_distance_from_Ti_to_its_6_nearest_O_Å": [2.111, 2.12, 2.13], "mean_distance_from_Mg_to_its_5_nearest_O_Å": [2.134, 2.142, 2.151]}, "(0/-2)_above_the_valence_band_eV": [1.396, 1.379, 1.368], "(-2/-3)_between_different_centres_above_the_valence_band_eV": [4.378, 4.303, 4.251]}, "biaxial_strain_on_(0 0 1)": {"strain_%": [-2.0, -1.0, 0.0, 1.0, 2.0], "stress_GPa": [-8.19, -4.09, 0.0, 3.97, 7.74], "volume_change_per_unit_strain": 1.05, "band_gap_eV": [5.553, 5.396, 5.296, 5.226, 5.17], "rise_of_the_valence_top_beyond_its_mean_slope_meV": [-42, -12, 0, -10, -36], "charge_0": {"change_in_formation_energy_meV": [-286, -133, 0, 101, 167], "mean_distance_from_Ti_to_its_3_nearest_O_Å": [1.883, 1.883, 1.882, 1.881, 1.88], "mean_distance_from_Mg_to_its_5_nearest_O_Å": [2.084, 2.096, 2.111, 2.128, 2.147]}, "charge_-2": {"change_in_formation_energy_meV": [-52, -29, 0, 34, 63], "mean_distance_from_Mg_to_its_6_nearest_O_Å": [2.136, 2.153, 2.171, 2.189, 2.208], "mean_distance_from_Ti_to_its_2_nearest_O_Å": [1.828, 1.837, 1.846, 1.856, 1.864]}, "charge_-3": {"change_in_formation_energy_meV": [237, 107, 0, -81, -152], "mean_distance_from_Ti_to_its_6_nearest_O_Å": [2.093, 2.106, 2.12, 2.133, 2.145], "mean_distance_from_Mg_to_its_5_nearest_O_Å": [2.108, 2.125, 2.142, 2.157, 2.17]}, "(0/-2)_above_the_valence_band_eV": [1.495, 1.431, 1.379, 1.345, 1.326], "(-2/-3)_between_different_centres_above_the_valence_band_eV": [4.592, 4.44, 4.303, 4.188, 4.088]}, "uniaxial_stress_along_[1 0 0]": {"strain_%": [-1.0, 0.0, 1.0], "stress_GPa": [-2.3, 0.0, 2.43], "volume_change_per_unit_strain": 0.47, "band_gap_eV": [5.296, 5.296, 5.285], "charge_0": {"change_in_formation_energy_meV": [6, 0, -3], "mean_distance_from_Ti_to_its_3_nearest_O_Å": [1.886, 1.882, 1.879], "mean_distance_from_Mg_to_its_5_nearest_O_Å": [2.108, 2.111, 2.116]}, "charge_-2": {"change_in_formation_energy_meV": [50, 0, -45], "mean_distance_from_Mg_to_its_6_nearest_O_Å": [2.166, 2.171, 2.177], "mean_distance_from_Ti_to_its_2_nearest_O_Å": [1.844, 1.846, 1.849]}, "charge_-3": {"change_in_formation_energy_meV": [110, 0, -105], "mean_distance_from_Ti_to_its_6_nearest_O_Å": [2.117, 2.12, 2.124], "mean_distance_from_Mg_to_its_5_nearest_O_Å": [2.139, 2.142, 2.145]}, "(0/-2)_above_the_valence_band_eV": [1.4, 1.379, 1.358], "(-2/-3)_between_different_centres_above_the_valence_band_eV": [4.363, 4.303, 4.243]}}, "run_times": ["HSE06 relaxation and search for lower states of the perfect supercell, in the DFT code (144 atoms): 37 s on one H200.", "HSE06 relaxation and search for lower states, in the DFT code, 3 runs (144 atoms): 36 to 48 s each on one H100.", "HSE06 relaxations and searches for lower states under strain of the perfect supercell, in the DFT code, 2 runs (144 atoms): 54 to 107 s each on one H100.", "HSE06 relaxations and searches for lower states under strain of the perfect supercell, in the DFT code (144 atoms): 51 s on one H200.", "HSE06 relaxations and searches for lower states under strain, in the DFT code, 3 runs (144 atoms): 225 to 344 s each on one H100.", "DD-r²SCAN relaxation and search for lower states of the perfect supercell, in the DFT code (144 atoms): 49 s on one H200.", "DD-r²SCAN relaxation and search for lower states, in the DFT code, 3 runs (144 atoms): 44 to 80 s each on one H100.", "r²SCAN relaxation and search for lower states of the perfect supercell, in the DFT code (144 atoms): 147 s on 8 vCPUs (AMD EPYC).", "r²SCAN relaxation and search for lower states, in the DFT code, 3 runs (144 atoms): 303 to 380 s each on 8 vCPUs (AMD EPYC 9755)."]}